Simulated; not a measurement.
{"property": "binding of a point defect to a dislocation", "host": "Cu", "host_structure": "fcc", "dislocation": "1/2⟨110⟩ edge dislocation", "burgers_vector": "1/2⟨110⟩, 2.52 Å long", "line": "⟨112⟩", "glide_plane": "{111}", "defect": "Ga in place of Cu", "series": ["Substitutes for Cu, and its vacancy, at the 1/2⟨110⟩ edge dislocation in Cu, by defect", "Ga in place of Cu at the dislocations of Cu, by dislocation", "Substitutional Ga at the 1/2⟨110⟩ edge dislocation in fcc elements, by host"], "definition": "The defect's energy in the perfect crystal less that at its best place found at the core, each over the same cell without it, so that a positive value means attraction. The defect is defined by the atoms added and removed, and may take any shape.", "cell": "A periodic cell of 744 atoms, 8.7 Å long along the line, has two straight dislocations of opposite sign. Each lies 22 Å from the nearest other, and the cell was strained to cancel its mean normal stresses across the line, which leaves shear stresses of up to 0.7 GPa. Like dislocations repeat every 39 Å on a glide plane, which makes a split or spread core narrower than a lone one. One dislocation takes the defect.", "method": "Plane-wave PAW DFT in our DFT code, at 0 K, with no vibrations or spin–orbit coupling. Every run has a cutoff of 330 eV (the middle of its fade, and below the program's default for many elements), with our DFT code's larger frozen core for Cu, and Gaussian smearing of 0.25 eV. PBEsol relaxed the structures, at its own lattice. The values in r²SCAN and RPBE are single points on those, scaled to each one's own volume. Each supercell's energy follows our DFT code's search for lower electronic states, magnetic ones included. The reference is a perfect supercell of 288 atoms with the same length along the line. Forces are under 0.02 eV/Å, with the atoms over 10 Å across the line from the defect held, on a 1×1×2 k-mesh that is shifted by a quarter step. Half-shifted meshes of 2×2×7 and 3×3×7 in the two cells, run from the same moments with no new search, change PBEsol's binding by +0.06 eV, which is added to each method's value. They also decide between places within 0.08 eV.", "search": "At the core the learned potential PET-MAD made 47 relaxations, from unlike sites and from random leaps. DFT relaxed 5 structures: the lowest of those and some sites picked for their strain or bonding. The perfect crystal was searched likewise, with 1 in DFT.", "known_errors": "This kind of calculation narrowly missed its check against measurements. r²SCAN gave 9 of 13 bindings within a factor of 1.5 (median error 18%), while H in Al, N in Fe, O in Ta and Ag in Al were 36 to 70% too weak. Differences between like cases had 13 of 16 signs right, but a median error of 53%, where 50% was allowed. That covers only the hosts Al, Fe, Ni, Cu, Ag, Ta and W. In a test with embedded-atom potentials, this cell bound a vacancy 16% more strongly in Al and 26% more strongly in Cu than a cell over twice as wide. In 5 DFT repeats, a line at least half as long again changed the binding by 0.015 eV (3%) on average. In 11 random cases, a search twice as wide and from another seed changed none by over 0.03 eV (3%). On nine bindings in Al, Cu, Mo and W, eight of them in smaller cells, r²SCAN in VASP differed by 0.012 eV (2%) on average, and by at most 0.035 eV (9%). On 27 in Al, Nb and Ta it differed by 0.029 eV (4%) on average, and most for Fe, whose moments differed too: by 0.12 eV (14%) in Ta, and by 0.23 eV in Nb, where our DFT code found no binding. In 58 tests of r²SCAN, PBEsol and RPBE on small cells, these settings gave forces within 0.5% of those at 600 eV with the default cores.", "binding_energy_eV": {"PBEsol": 0.13, "r²SCAN": 0.12, "RPBE": 0.11}, "agreement": "All find attraction. They span 0.02 eV, or 17% of their mean size.", "by_place": {"about": "PBEsol's binding at each unlike place that it relaxed, on the relaxations' mesh, plus the finer meshes' change of the best place's binding. So the other rows can be 0.1 eV off.", "columns": ["x from the core's middle (Å)", "y", "the clean site's volume (% over the crystal's)", "nearest atoms", "binding (eV)"], "rows": [[2.7, 1.3, 5.2, "12 Cu at 2.46–2.76 Å", 0.13], [4.1, 1.3, 5.9, "13 Cu at 2.46–3.04 Å", 0.13], [15.9, -0.4, 0.0, "12 Cu at 2.53–2.55 Å", -0.01, "between the dislocations"], [4.8, -0.8, -2.5, "11 Cu at 2.41–2.58 Å", -0.01], [-4.8, -2.9, -2.6, "12 Cu at 2.46–2.57 Å", -0.09]]}, "structures_in_PBEsol": {"about": "Of the main states. Atoms are given in Å from the guest, with z along the line, and at the core y normal to {111}. The crystal's nearest neighbours are 2.52 Å apart. A Löwdin charge depends on its basis, and suits only a comparison of the two places.", "clean_core": {"atoms_unlike_the_crystal's_by_common_neighbour_analysis_in_4.36_ang_of_line": {"bcc": 2, "hcp": 10, "other": 8}}, "at_the_core": {"ang_from_the_core's_middle": 3.0, "side": "away from the extra half-plane (stretched)", "clean_site's_Voronoi_volume_percent_over_the_crystal's": 5.2, "nearest_atoms": "12 Cu at 2.46–2.76 Å", "ang_off_its_site": 0.0, "host_atoms_that_moved_over_0.3_bonds": 0, "Lowdin_charge_e": -1.46, "moment_added_to_the_cell_muB": 0.0, "atoms": ["Ga 0.00 0.00 0.00", "Cu -0.29 -2.10 -1.26", "Cu 1.34 2.03 0.57", "Cu -1.36 2.02 0.60", "Cu 0.91 -2.12 1.00", "Cu 1.37 0.00 2.16", "Cu -1.36 0.00 -2.18", "Cu 0.00 2.01 -1.61", "Cu -1.37 0.00 2.22", "Cu 1.39 0.00 -2.24", "Cu -2.72 0.00 0.03", "Cu -1.50 -2.08 0.90", "Cu 2.75 0.03 -0.09", "Cu 2.10 -2.11 -1.12", "Cu -0.01 2.01 2.77", "Cu -2.70 -2.07 -1.31", "Cu -2.69 2.01 -1.59", "Cu 2.66 2.05 -1.63", "Cu -0.29 -2.09 3.12"]}, "in_the_perfect_crystal": {"nearest_atoms": "12 Cu at 2.54 Å", "ang_off_its_site": 0.0, "host_atoms_that_moved_over_0.3_bonds": 0, "Lowdin_charge_e": -1.5, "moment_added_to_the_cell_muB": 0.0, "atoms": ["Ga 0.00 0.00 0.00", "Cu -1.27 0.00 -2.20", "Cu 1.27 0.00 2.20", "Cu 1.27 0.00 -2.20", "Cu -1.27 0.00 2.20", "Cu 1.27 2.08 0.73", "Cu -1.27 -2.08 -0.73", "Cu -1.27 2.08 0.73", "Cu 1.27 -2.08 -0.73", "Cu 0.00 2.08 -1.47", "Cu -2.54 0.00 0.00", "Cu 0.00 -2.08 1.47", "Cu 2.54 0.00 0.00", "Cu 0.00 -2.06 -2.91", "Cu 0.00 2.06 2.91", "Cu -2.53 2.06 -1.46", "Cu 2.53 -2.06 1.46", "Cu 2.53 2.06 -1.46", "Cu -2.53 -2.06 1.46"]}}, "run_times": ["PBEsol relaxation of the host alone in the dipole's cell, with a search for lower electronic states, in our DFT code (744 atoms): 177 s on one H200.", "a search of a defect's sites and shapes, with the learned potential PET-MAD, 2 runs (288 to 744 atoms): 137 to 140 s each on 16 vCPUs (AMD EPYC, Intel Xeon).", "PBEsol relaxation of the defect in the dipole's cell, with a search for lower electronic states, in our DFT code, 5 runs (744 atoms): 162 to 172 s each on one H200.", "PBEsol single point of the host alone in the dipole's cell, on a finer mesh, in our DFT code (744 atoms): 81 s on one H200.", "PBEsol single point of the defect in the dipole's cell, on a finer mesh, in our DFT code, 2 runs (744 atoms): 84 to 86 s each on one H200.", "r²SCAN single point of the defect in the dipole's cell, with a search for lower electronic states, in our DFT code (744 atoms): 282 s on one H100.", "r²SCAN single point of the host alone in the dipole's cell, with a search for lower electronic states, in our DFT code (744 atoms): 252 s on one H200.", "RPBE single point of the defect in the dipole's cell, with a search for lower electronic states, in our DFT code (744 atoms): 156 s on one H200.", "RPBE single point of the host alone in the dipole's cell, with a search for lower electronic states, in our DFT code (744 atoms): 149 s on one H200.", "PBEsol relaxation of the host alone in the perfect supercell, with a search for lower electronic states, in our DFT code (288 atoms): 675 s on 16 vCPUs (AMD EPYC).", "PBEsol relaxation of the defect in the perfect supercell, with a search for lower electronic states, in our DFT code (288 atoms): 799 s on 16 vCPUs (AMD EPYC).", "PBEsol single point of the host alone in the perfect supercell, on a finer mesh, in our DFT code (288 atoms): 26 s on one H200.", "PBEsol single point of the defect in the perfect supercell, on a finer mesh, in our DFT code (288 atoms): 25 s on one H200.", "r²SCAN single point of the defect in the perfect supercell, with a search for lower electronic states, in our DFT code (288 atoms): 1,880 s on 16 vCPUs (AMD EPYC).", "r²SCAN single point of the host alone in the perfect supercell, with a search for lower electronic states, in our DFT code (288 atoms): 1,146 s on 16 vCPUs (AMD EPYC).", "RPBE single point of the defect in the perfect supercell, with a search for lower electronic states, in our DFT code (288 atoms): 995 s on 16 vCPUs (AMD EPYC).", "RPBE single point of the host alone in the perfect supercell, with a search for lower electronic states, in our DFT code (288 atoms): 707 s on 16 vCPUs (AMD EPYC)."]}